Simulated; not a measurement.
{"series": "Single impacts of Ar on amorphous SiO₂ with 1.4 free OH per nm², along the normal, aimed at point 1 of an evenly scattered sequence", "what_changes": "the impact's energy", "about": "These values are gathered from the members' own records, and the series may have further members that aren't given here. A pair of members is compared in the methods that have both. The methods disagree on it if two put it in opposite orders, each by more than any stated margin, and it's otherwise too close to tell if one is within that margin. Signs are counted likewise. A percentage is null where the mean size is within the margin. Agreement between methods doesn't show that they're right.", "quantities": [{"quantity": "the share of its energy that the projectile takes away, in %", "methods_and_checks": ["Each value is from one trajectory of a neutral atom into a slab at rest, by Born–Oppenheimer dynamics in VASP in the functional that is named. It hasn't been checked against measurements. The periodic cells are small, which can change what leaves and the damage. Such cells were tested against much larger ones with Ar, on a learned potential. Where either cell lost an atom off its top, both lost as many in about 70%. The counts of broken bonds differed by 28% of their mean. Bonds are judged by distance."], "members": [{"member": "15 eV", "note": "In r²SCAN: The Ar is reflected, but skims along the surface with 2.34 eV, and its motion along the normal is 0.03 eV short of getting away. It was taken out before it met the surface again, so its fate is open. Nothing else leaves within 217 fs. No bond is left broken or new. Its own record lists a doubt."}, {"member": "25 eV", "note": "In r²SCAN: The Ar is reflected, and keeps 0.64 eV (2.6% of its energy). Nothing else leaves within 390 fs. No bond is left broken or new. Its own record lists a doubt.", "r²SCAN": 2.6}, {"member": "35 eV", "note": "In r²SCAN: The Ar hasn't left by the end, when it's 2.5 Å beneath the host's top, with 0.5 eV of kinetic energy. Once relaxed it lies 1.0 Å beneath the host's top, 2.57 Å from the nearest H. Nothing leaves within 347 fs. Once relaxed, atoms of the slab that have moved by over 1 Å: 1 Si, 3 O and 1 H (the deepest began 2.7 Å beneath the host's top), of which 1 took a like atom's place. The furthest move is 3.32 Å. Bonds between its remaining atoms that are broken: 1 Si–O. New ones: 3 Si–O (1.82 to 1.91 Å). Its own record lists a doubt."}, {"member": "50 eV", "note": "In r²SCAN: The Ar is reflected, and keeps 1.81 eV (3.6% of its energy). Knocked out through the back: O. The impact reaches the slab's back, so the slab wasn't relaxed. Its own record lists a doubt.", "r²SCAN": 3.6}, {"member": "75 eV", "note": "In r²SCAN: The Ar is reflected, and keeps 4.05 eV (5.4% of its energy). Knocked out through the back: O. The impact reaches the slab's back, so the slab wasn't relaxed. Its own record lists a doubt.", "r²SCAN": 5.4}]}, {"quantity": "the projectile's greatest depth beneath the host's highest atom, in Å", "methods_and_checks": ["Each value is from one trajectory of a neutral atom into a slab at rest, by Born–Oppenheimer dynamics in VASP in the functional that is named. It hasn't been checked against measurements."], "members": [{"member": "15 eV", "note": "Its own record lists a doubt.", "r²SCAN": 0.31}, {"member": "25 eV", "note": "Its own record lists a doubt.", "r²SCAN": 2.43}, {"member": "35 eV", "note": "Its own record lists a doubt.", "r²SCAN": 3.67}, {"member": "50 eV", "note": "Its own record lists a doubt.", "r²SCAN": 4.6}, {"member": "75 eV", "note": "Its own record lists a doubt.", "r²SCAN": 5.2}]}, {"quantity": "the greatest kinetic energy of any of the slab's atoms, in eV", "methods_and_checks": ["Each value is from one trajectory of a neutral atom into a slab at rest, by Born–Oppenheimer dynamics in VASP in the functional that is named. It hasn't been checked against measurements."], "members": [{"member": "15 eV", "note": "Its own record lists a doubt.", "r²SCAN": 6.23}, {"member": "25 eV", "note": "Its own record lists a doubt.", "r²SCAN": 11.8}, {"member": "35 eV", "note": "Its own record lists a doubt.", "r²SCAN": 17.12}, {"member": "50 eV", "note": "Its own record lists a doubt.", "r²SCAN": 23.75}, {"member": "75 eV", "note": "Its own record lists a doubt.", "r²SCAN": 35.1}]}, {"quantity": "the potential energy at the step with the greatest force on the projectile, in eV", "methods_and_checks": ["Single points in VASP on structures from one r²SCAN trajectory for each member, counted from the slab at rest and the projectile far away. All the methods share those structures, and what an impact leaves is partly chance, so their agreement doesn't make a jump between members a trend. No such energy has been checked against a measurement."], "members": [{"member": "15 eV", "note": "Its own record lists a doubt.", "r²SCAN": 5.69, "r²SCAN+rVV10": 5.59, "PBEsol": 5.38, "RPBE": 6.12, "HSE06": 5.7}, {"member": "25 eV", "note": "Its own record lists a doubt.", "r²SCAN": 8.94, "r²SCAN+rVV10": 8.83, "PBEsol": 8.46, "RPBE": 9.35}, {"member": "35 eV", "note": "Its own record lists a doubt.", "r²SCAN": 11.61, "r²SCAN+rVV10": 11.5, "PBEsol": 10.98, "RPBE": 11.92}, {"member": "50 eV", "note": "Its own record lists a doubt.", "r²SCAN": 16.64, "r²SCAN+rVV10": 16.52, "PBEsol": 15.68, "RPBE": 16.87}, {"member": "75 eV", "note": "Its own record lists a doubt.", "r²SCAN": 23.92, "r²SCAN+rVV10": 23.79, "PBEsol": 22.67, "RPBE": 24.14, "HSE06": 23.79}], "agreement": {"margin": 0.2, "all methods": {"on_each_member's_sign": {"agree": 5, "disagree": 0}, "on_each_pair's_order": {"agree": 10, "disagree": 0}}, "r²SCAN+rVV10 against r²SCAN": {"on_each_member's_sign": {"agree": 5, "disagree": 0}, "on_each_pair's_order": {"agree": 10, "disagree": 0}, "mean_difference": -0.114, "mean_absolute_difference_as_percent_of_the_mean_size": 0.9, "mean_absolute_difference_in_changes_between_members_as_percent_of_their_mean_size": 0.2}, "PBEsol against r²SCAN": {"on_each_member's_sign": {"agree": 5, "disagree": 0}, "on_each_pair's_order": {"agree": 10, "disagree": 0}, "mean_difference": -0.726, "mean_absolute_difference_as_percent_of_the_mean_size": 5.4, "mean_absolute_difference_in_changes_between_members_as_percent_of_their_mean_size": 5.3}, "RPBE against r²SCAN": {"on_each_member's_sign": {"agree": 5, "disagree": 0}, "on_each_pair's_order": {"agree": 10, "disagree": 0}, "mean_difference": 0.32, "mean_absolute_difference_as_percent_of_the_mean_size": 2.4, "mean_absolute_difference_in_changes_between_members_as_percent_of_their_mean_size": 1.4}, "HSE06 against r²SCAN": {"on_each_member's_sign": {"agree": 2, "disagree": 0}, "on_each_pair's_order": {"agree": 1, "disagree": 0}, "mean_difference": -0.06, "mean_absolute_difference_as_percent_of_the_mean_size": 0.5, "mean_absolute_difference_in_changes_between_members_as_percent_of_their_mean_size": 0.8}}}]}